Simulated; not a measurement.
{"series": "A free film of a compound in the phase polar orthorhombic (Pca2₁) with (111) faces, 2 layers of cations thick, at its crystal's own lattice, with 4 × (H2O taken up) on each face of the cell, with 1 × (H⁺ taken off on the polarisation's positive face and H⁺ added on its negative one) in the cell", "what_changes": "the compound", "about": "These values are gathered from the members' own records, and the series may have further members that aren't given here. A pair of members is compared in the methods that have both. The methods disagree on it if two put it in opposite orders, each by more than any stated margin, and it's otherwise too close to tell if one is within that margin. Signs are counted likewise. A percentage is null where the mean size is within the margin. Agreement between methods doesn't show that they're right.", "quantities": [{"quantity": "the mean surface energy of its two faces, against free H2O at 0 K, in J/m²", "methods_and_checks": ["Single points, in VASP unless another code is named, on r²SCAN+rVV10 structures that the learned potential PET-MAD searched, at 0 K with static nuclei. One-shot HSE06 is HSE06's energy and levels on r²SCAN+rVV10's orbitals, without self-consistency. It hasn't been checked against measurements. A search with twice the effort, from another seed, found a lower form, by over 0.02 J/m², in 3 of 34 films with an ending or moved ions that keep their phase. The largest gain was 0.09 J/m², or 8% of their mean surface energy. The records give the forms so found, but a film with no such start may have missed as much."], "members": [{"member": "HfO2", "note": "The first empty level of the film lies so near the vacuum's that it may be a state of the vacuum. Its polar shift is only rough, and can be off by up to 40% of the crystal's. It's taken from its middle cations' bonded anions alone, as the film is too thin or too rearranged for their whole cages. Some of its molecules are on no cation, and its levels depend on how those are turned, so they aren't compared.", "r²SCAN+rVV10": -0.281, "r²SCAN": -0.31, "PBEsol": -0.392, "LDA": -0.721, "one-shot HSE06": -0.177, "HSE06": -0.185}, {"member": "ZrO2", "note": "Its polar shift is only rough, and can be off by up to 40% of the crystal's. It's taken from its middle cations' bonded anions alone, as the film is too thin or too rearranged for their whole cages. Some of its molecules are on no cation, and its levels depend on how those are turned, so they aren't compared.", "r²SCAN+rVV10": -0.302, "r²SCAN": -0.325, "PBEsol": -0.399, "LDA": -0.716, "one-shot HSE06": -0.19, "HSE06": -0.197}, {"member": "Hf0.5Zr0.5O2", "note": "Its polar shift is only rough, and can be off by up to 40% of the crystal's. It's taken from its middle cations' bonded anions alone, as the film is too thin or too rearranged for their whole cages. Some of its molecules are on no cation, and its levels depend on how those are turned, so they aren't compared.", "r²SCAN+rVV10": -0.288, "r²SCAN": -0.314, "PBEsol": -0.395, "LDA": -0.72, "one-shot HSE06": -0.178, "HSE06": -0.185}], "agreement": {"margin": 0.02, "all methods": {"on_each_member's_sign": {"agree": 3, "disagree": 0}, "on_each_pair's_order": {"agree": 0, "disagree": 0, "too_close_to_tell": 3}}, "r²SCAN against r²SCAN+rVV10": {"on_each_member's_sign": {"agree": 3, "disagree": 0}, "on_each_pair's_order": {"agree": 0, "disagree": 0, "too_close_to_tell": 3}, "mean_difference": -0.026, "mean_absolute_difference_as_percent_of_the_mean_size": 9.0, "mean_absolute_difference_in_changes_between_members_as_percent_of_their_mean_size": null}, "PBEsol against r²SCAN+rVV10": {"on_each_member's_sign": {"agree": 3, "disagree": 0}, "on_each_pair's_order": {"agree": 0, "disagree": 0, "too_close_to_tell": 3}, "mean_difference": -0.105, "mean_absolute_difference_as_percent_of_the_mean_size": 36.2, "mean_absolute_difference_in_changes_between_members_as_percent_of_their_mean_size": null}, "LDA against r²SCAN+rVV10": {"on_each_member's_sign": {"agree": 3, "disagree": 0}, "on_each_pair's_order": {"agree": 0, "disagree": 0, "too_close_to_tell": 3}, "mean_difference": -0.429, "mean_absolute_difference_as_percent_of_the_mean_size": 147.6, "mean_absolute_difference_in_changes_between_members_as_percent_of_their_mean_size": null}, "one-shot HSE06 against r²SCAN+rVV10": {"on_each_member's_sign": {"agree": 3, "disagree": 0}, "on_each_pair's_order": {"agree": 0, "disagree": 0, "too_close_to_tell": 3}, "mean_difference": 0.109, "mean_absolute_difference_as_percent_of_the_mean_size": 37.4, "mean_absolute_difference_in_changes_between_members_as_percent_of_their_mean_size": null}, "HSE06 against r²SCAN+rVV10": {"on_each_member's_sign": {"agree": 3, "disagree": 0}, "on_each_pair's_order": {"agree": 0, "disagree": 0, "too_close_to_tell": 3}, "mean_difference": 0.101, "mean_absolute_difference_as_percent_of_the_mean_size": 34.9, "mean_absolute_difference_in_changes_between_members_as_percent_of_their_mean_size": null}}}, {"quantity": "the film's energy over the compound's usual crystal, against free H2O at 0 K, in meV per cation", "methods_and_checks": ["Single points, in VASP unless another code is named, on r²SCAN+rVV10 structures that the learned potential PET-MAD searched, at 0 K with static nuclei. One-shot HSE06 is HSE06's energy and levels on r²SCAN+rVV10's orbitals, without self-consistency. It hasn't been checked against measurements. A search with twice the effort, from another seed, found a lower form, by over 0.02 J/m², in 3 of 34 films with an ending or moved ions that keep their phase. The largest gain was 0.09 J/m², or 8% of their mean surface energy. The records give the forms so found, but a film with no such start may have missed as much."], "members": [{"member": "HfO2", "note": "The first empty level of the film lies so near the vacuum's that it may be a state of the vacuum. Its polar shift is only rough, and can be off by up to 40% of the crystal's. It's taken from its middle cations' bonded anions alone, as the film is too thin or too rearranged for their whole cages. Some of its molecules are on no cation, and its levels depend on how those are turned, so they aren't compared.", "r²SCAN+rVV10": -151.8, "r²SCAN": -155.8, "PBEsol": -214.8, "LDA": -456.4, "one-shot HSE06": -52.5, "HSE06": -57.0}, {"member": "ZrO2", "note": "Its polar shift is only rough, and can be off by up to 40% of the crystal's. It's taken from its middle cations' bonded anions alone, as the film is too thin or too rearranged for their whole cages. Some of its molecules are on no cation, and its levels depend on how those are turned, so they aren't compared.", "r²SCAN+rVV10": -181.0, "r²SCAN": -182.3, "PBEsol": -232.4, "LDA": -471.0, "one-shot HSE06": -73.1, "HSE06": -78.1}, {"member": "Hf0.5Zr0.5O2", "note": "Its polar shift is only rough, and can be off by up to 40% of the crystal's. It's taken from its middle cations' bonded anions alone, as the film is too thin or too rearranged for their whole cages. Some of its molecules are on no cation, and its levels depend on how those are turned, so they aren't compared.", "r²SCAN+rVV10": -165.4, "r²SCAN": -167.9, "PBEsol": -224.9, "LDA": -467.0, "one-shot HSE06": -60.0, "HSE06": -64.8}], "agreement": {"margin": 3.0, "all methods": {"on_each_member's_sign": {"agree": 3, "disagree": 0}, "on_each_pair's_order": {"agree": 3, "disagree": 0}}, "r²SCAN against r²SCAN+rVV10": {"on_each_member's_sign": {"agree": 3, "disagree": 0}, "on_each_pair's_order": {"agree": 3, "disagree": 0}, "mean_difference": -2.6, "mean_absolute_difference_as_percent_of_the_mean_size": 1.6, "mean_absolute_difference_in_changes_between_members_as_percent_of_their_mean_size": 9.2}, "PBEsol against r²SCAN+rVV10": {"on_each_member's_sign": {"agree": 3, "disagree": 0}, "on_each_pair's_order": {"agree": 3, "disagree": 0}, "mean_difference": -58.0, "mean_absolute_difference_as_percent_of_the_mean_size": 34.9, "mean_absolute_difference_in_changes_between_members_as_percent_of_their_mean_size": 39.7}, "LDA against r²SCAN+rVV10": {"on_each_member's_sign": {"agree": 3, "disagree": 0}, "on_each_pair's_order": {"agree": 3, "disagree": 0}, "mean_difference": -299.0, "mean_absolute_difference_as_percent_of_the_mean_size": 179.9, "mean_absolute_difference_in_changes_between_members_as_percent_of_their_mean_size": 50.0}, "one-shot HSE06 against r²SCAN+rVV10": {"on_each_member's_sign": {"agree": 3, "disagree": 0}, "on_each_pair's_order": {"agree": 3, "disagree": 0}, "mean_difference": 104.0, "mean_absolute_difference_as_percent_of_the_mean_size": 62.7, "mean_absolute_difference_in_changes_between_members_as_percent_of_their_mean_size": 29.5}, "HSE06 against r²SCAN+rVV10": {"on_each_member's_sign": {"agree": 3, "disagree": 0}, "on_each_pair's_order": {"agree": 3, "disagree": 0}, "mean_difference": 99.4, "mean_absolute_difference_as_percent_of_the_mean_size": 59.9, "mean_absolute_difference_in_changes_between_members_as_percent_of_their_mean_size": 27.7}}}, {"quantity": "the energy of the change from the bare film, against free H2O at 0 K, in eV for the whole cell", "methods_and_checks": ["Single points, in VASP unless another code is named, on r²SCAN+rVV10 structures that the learned potential PET-MAD searched, at 0 K with static nuclei. One-shot HSE06 is HSE06's energy and levels on r²SCAN+rVV10's orbitals, without self-consistency. It hasn't been checked against measurements. A search with twice the effort, from another seed, found a lower form, by over 0.02 J/m², in 3 of 34 films with an ending or moved ions that keep their phase. The largest gain was 0.09 J/m², or 8% of their mean surface energy. The records give the forms so found, but a film with no such start may have missed as much."], "members": [{"member": "HfO2", "note": "The first empty level of the film lies so near the vacuum's that it may be a state of the vacuum. Its polar shift is only rough, and can be off by up to 40% of the crystal's. It's taken from its middle cations' bonded anions alone, as the film is too thin or too rearranged for their whole cages. Some of its molecules are on no cation, and its levels depend on how those are turned, so they aren't compared.", "r²SCAN+rVV10": -10.563, "r²SCAN": -9.38, "PBEsol": -9.396, "LDA": -12.594, "one-shot HSE06": -7.887, "HSE06": -7.902}, {"member": "ZrO2", "note": "Its polar shift is only rough, and can be off by up to 40% of the crystal's. It's taken from its middle cations' bonded anions alone, as the film is too thin or too rearranged for their whole cages. Some of its molecules are on no cation, and its levels depend on how those are turned, so they aren't compared.", "r²SCAN+rVV10": -10.022, "r²SCAN": -8.885, "PBEsol": -8.964, "LDA": -12.135, "one-shot HSE06": -7.549, "HSE06": -7.585}, {"member": "Hf0.5Zr0.5O2", "note": "Its polar shift is only rough, and can be off by up to 40% of the crystal's. It's taken from its middle cations' bonded anions alone, as the film is too thin or too rearranged for their whole cages. Some of its molecules are on no cation, and its levels depend on how those are turned, so they aren't compared.", "r²SCAN+rVV10": -10.3, "r²SCAN": -9.145, "PBEsol": -9.247, "LDA": -12.435, "one-shot HSE06": -7.743, "HSE06": -7.768}], "agreement": {"margin": 0.03, "all methods": {"on_each_member's_sign": {"agree": 3, "disagree": 0}, "on_each_pair's_order": {"agree": 3, "disagree": 0}}, "r²SCAN against r²SCAN+rVV10": {"on_each_member's_sign": {"agree": 3, "disagree": 0}, "on_each_pair's_order": {"agree": 3, "disagree": 0}, "mean_difference": 1.16, "mean_absolute_difference_as_percent_of_the_mean_size": 11.3, "mean_absolute_difference_in_changes_between_members_as_percent_of_their_mean_size": 8.5}, "PBEsol against r²SCAN+rVV10": {"on_each_member's_sign": {"agree": 3, "disagree": 0}, "on_each_pair's_order": {"agree": 3, "disagree": 0}, "mean_difference": 1.09, "mean_absolute_difference_as_percent_of_the_mean_size": 10.6, "mean_absolute_difference_in_changes_between_members_as_percent_of_their_mean_size": 21.1}, "LDA against r²SCAN+rVV10": {"on_each_member's_sign": {"agree": 3, "disagree": 0}, "on_each_pair's_order": {"agree": 3, "disagree": 0}, "mean_difference": -2.09, "mean_absolute_difference_as_percent_of_the_mean_size": 20.3, "mean_absolute_difference_in_changes_between_members_as_percent_of_their_mean_size": 19.2}, "one-shot HSE06 against r²SCAN+rVV10": {"on_each_member's_sign": {"agree": 3, "disagree": 0}, "on_each_pair's_order": {"agree": 3, "disagree": 0}, "mean_difference": 2.57, "mean_absolute_difference_as_percent_of_the_mean_size": 25.0, "mean_absolute_difference_in_changes_between_members_as_percent_of_their_mean_size": 37.5}, "HSE06 against r²SCAN+rVV10": {"on_each_member's_sign": {"agree": 3, "disagree": 0}, "on_each_pair's_order": {"agree": 3, "disagree": 0}, "mean_difference": 2.54, "mean_absolute_difference_as_percent_of_the_mean_size": 24.7, "mean_absolute_difference_in_changes_between_members_as_percent_of_their_mean_size": 41.4}}}, {"quantity": "the mean surface stress, in N/m", "methods_and_checks": ["Single points, in VASP unless another code is named, on r²SCAN+rVV10 structures that the learned potential PET-MAD searched, at 0 K with static nuclei. One-shot HSE06 is HSE06's energy and levels on r²SCAN+rVV10's orbitals, without self-consistency. It hasn't been checked against measurements. A search with twice the effort, from another seed, found a lower form, by over 0.02 J/m², in 3 of 34 films with an ending or moved ions that keep their phase. The largest gain was 0.09 J/m², or 8% of their mean surface energy. The records give the forms so found, but a film with no such start may have missed as much."], "members": [{"member": "HfO2", "note": "The first empty level of the film lies so near the vacuum's that it may be a state of the vacuum. Its polar shift is only rough, and can be off by up to 40% of the crystal's. It's taken from its middle cations' bonded anions alone, as the film is too thin or too rearranged for their whole cages. Some of its molecules are on no cation, and its levels depend on how those are turned, so they aren't compared.", "r²SCAN+rVV10": 0.79}, {"member": "ZrO2", "note": "Its polar shift is only rough, and can be off by up to 40% of the crystal's. It's taken from its middle cations' bonded anions alone, as the film is too thin or too rearranged for their whole cages. Some of its molecules are on no cation, and its levels depend on how those are turned, so they aren't compared.", "r²SCAN+rVV10": 0.74}, {"member": "Hf0.5Zr0.5O2", "note": "Its polar shift is only rough, and can be off by up to 40% of the crystal's. It's taken from its middle cations' bonded anions alone, as the film is too thin or too rearranged for their whole cages. Some of its molecules are on no cation, and its levels depend on how those are turned, so they aren't compared.", "r²SCAN+rVV10": 0.8}]}, {"quantity": "the polar shift in the film's middle, as a percentage of the crystal's", "methods_and_checks": ["Single points, in VASP unless another code is named, on r²SCAN+rVV10 structures that the learned potential PET-MAD searched, at 0 K with static nuclei. One-shot HSE06 is HSE06's energy and levels on r²SCAN+rVV10's orbitals, without self-consistency. It hasn't been checked against measurements. A search with twice the effort, from another seed, found a lower form, by over 0.02 J/m², in 3 of 34 films with an ending or moved ions that keep their phase. The largest gain was 0.09 J/m², or 8% of their mean surface energy. The records give the forms so found, but a film with no such start may have missed as much. With hydrogen on the faces, the levels depend on which of several nearly tied arrangements is lowest. In 33 of our first 94 watered films with several forms, those within 0.1 eV of each other differed by over 0.5 eV in the vacuum's step, and by up to 1.9 eV, or 30% of an ionisation energy."], "members": [{"member": "HfO2", "note": "The first empty level of the film lies so near the vacuum's that it may be a state of the vacuum. Its polar shift is only rough, and can be off by up to 40% of the crystal's. It's taken from its middle cations' bonded anions alone, as the film is too thin or too rearranged for their whole cages. Some of its molecules are on no cation, and its levels depend on how those are turned, so they aren't compared."}, {"member": "ZrO2", "note": "Its polar shift is only rough, and can be off by up to 40% of the crystal's. It's taken from its middle cations' bonded anions alone, as the film is too thin or too rearranged for their whole cages. Some of its molecules are on no cation, and its levels depend on how those are turned, so they aren't compared."}, {"member": "Hf0.5Zr0.5O2", "note": "Its polar shift is only rough, and can be off by up to 40% of the crystal's. It's taken from its middle cations' bonded anions alone, as the film is too thin or too rearranged for their whole cages. Some of its molecules are on no cation, and its levels depend on how those are turned, so they aren't compared."}]}]}